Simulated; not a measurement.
{"formula": "Y10Sb3Se7", "space_group": "C2/m", "property": "Bader charges", "method": {"name": "r²SCAN+rVV10, with Bader's analysis of the density", "program": "our DFT code", "known_error": "In our tests on over 100 crystals, our DFT code's and VASP's mean charges of an element differed by 0.01 e in the median, and by about 0.3 e at most, in perchlorates, where our DFT code's match a calculation with all the electrons."}, "notes": ["A Bader charge is not an oxidation state: in a salt it's usually smaller, and in an alloy it also counts how the atoms share the space.", "Our own script averages the atoms' charges, and gives any maximum of the density on a bond between two like atoms of a non-metal or metalloid to those atoms.", "Electrons between the atoms, as in an electride, count as an atom's unless the density has a maximum there.", "The values leave out spin–orbit coupling."], "values": {"mean_charges_e": {"Y": 1.71, "Sb": -1.9, "Se": -1.62}, "mean_basin_volumes_Å3": {"Y": 16.4, "Sb": 39.4, "Se": 32.4}}, "structure": {"cell": {"a": 7.216, "b": 20.785, "c": 7.189, "beta": 109.39}, "sites": [["Y", "4i", 0.2534, 0, 0.7424], ["Y", "8j", 0.2474, 0.3036, 0.2369], ["Y", "8j", 0.2521, 0.1005, 0.2528], ["Sb", "2a", 0, 0, 0], ["Sb", "4h", 0, 0.2968, 0.5], ["Se", "2d", 0, 0.5, 0.5], ["Se", "4g", 0, 0.2, 0], ["Se", "4g", 0, 0.4032, 0], ["Se", "4h", 0, 0.0995, 0.5]], "relaxed_in": "r²SCAN+rVV10", "starting_structure": "a guess, made by putting other elements into another crystal's structure, and relaxing or resizing it with learned potentials"}, "ground_state": {"method": "r²SCAN+rVV10", "program": "our DFT code", "energy_above_hull_meV_per_atom": 8, "magnetic_order": "none"}, "run_times": {"this_property": ["Our DFT code, r²SCAN+rVV10 single point with Bader charges (20 atoms, 216 k-points): 46 s on 16 vCPUs (Intel Xeon)."]}}